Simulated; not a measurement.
{"series": "Selective deposition: HfCl₄ [hafnium tetrachloride] on a layer of APTES [(3-aminopropyl)triethoxysilane] on each surface", "what_changes": "the surface", "about": "These values are gathered from the members' own records, and the series may have further members that aren't given here. A pair of members is compared in the methods that have both. The methods disagree on it if two put it in opposite orders, each by more than any stated margin, and it's otherwise too close to tell if one is within that margin. Signs are counted likewise. A percentage is null where the mean size is within the margin. Agreement between methods doesn't show that they're right.", "quantities": [{"quantity": "the whole precursor's adsorption energy on the full layer, in eV", "methods_and_checks": ["Plane-wave PAW DFT on slabs in the DFT code. Learned potentials proposed the structures, r²SCAN+rVV10 converged them, and any other method is a single point on those. Energies have no zero-point terms. Each member has the fastest of its searched reactions, by transition-state theory at 250 °C and 10 Pa, so the sort can change along the series. A product can fall back until its by-product leaves, or until a further step uses it up, which is assumed to take a second. An H atom that splits off an arriving molecule on a metal is assumed not to return. The layer is one packing in a small periodic cell, on an ideal slab, and a missing molecule repeats in every cell. A real layer has a range of gaps, and boundaries and dirt, and can spread aside to make room. A co-reactant can also change it, as by hydrolysing a silane's remaining ligands. So these numbers don't say whether a real film grows. No barrier in a layer has been checked against a measurement. Forty cases on layers were searched again, from another seed and with twice the effort. In r²SCAN+rVV10, 76 bound states moved by 0.06 eV on average (5% of the binding), and three were lower by 0.2 to 0.9 eV. 126 reactions' tops moved by 0.15 eV (13% of their mean distance from the gas's level): 12 were lower by 0.2 to 1.3 eV, and 14 higher by 0.2 to 1.0. So the fastest rate at 250 °C moved over a hundredfold on 17 of 75 faces. Both searches share their potentials and their rules for sites, and can miss the same path. These are calculated steps on ideal slabs, and no forecast of whether or where a film grows, even where the methods agree. A rule that we built on such steps called 22 of 50 published cases of selective deposition rightly (44%), where always saying “no selectivity” gets 25."], "members": [{"member": "amorphous SiO₂ with 4.1 OH per nm²", "r²SCAN+rVV10": -0.88, "rev-vdW-DF2": -0.64, "optB88-vdW": -0.88, "HSE06-D3(BJ)": -0.88, "ωB97M-V": -1.01}, {"member": "amorphous Si₃N₄ with 4.3 NH₂ and 4.3 NH per nm²", "r²SCAN+rVV10": -1.85, "rev-vdW-DF2": -1.63, "optB88-vdW": -1.78, "HSE06-D3(BJ)": -2.14, "ωB97M-V": -1.95}, {"member": "bare W(110)", "r²SCAN+rVV10": -0.5, "rev-vdW-DF2": -0.45, "optB88-vdW": -0.64}], "agreement": {"margin": 0.1, "all methods": {"on_each_member's_sign": {"agree": 3, "disagree": 0}, "on_each_pair's_order": {"agree": 3, "disagree": 0}}, "rev-vdW-DF2 against r²SCAN+rVV10": {"on_each_member's_sign": {"agree": 3, "disagree": 0}, "on_each_pair's_order": {"agree": 3, "disagree": 0}, "mean_difference": 0.17, "mean_absolute_difference_as_percent_of_the_mean_size": 15.8, "mean_absolute_difference_in_changes_between_members_as_percent_of_their_mean_size": 14.1}, "optB88-vdW against r²SCAN+rVV10": {"on_each_member's_sign": {"agree": 3, "disagree": 0}, "on_each_pair's_order": {"agree": 3, "disagree": 0}, "mean_difference": -0.0233, "mean_absolute_difference_as_percent_of_the_mean_size": 6.5, "mean_absolute_difference_in_changes_between_members_as_percent_of_their_mean_size": 15.6}, "HSE06-D3(BJ) against r²SCAN+rVV10": {"on_each_member's_sign": {"agree": 2, "disagree": 0}, "on_each_pair's_order": {"agree": 1, "disagree": 0}, "mean_difference": -0.145, "mean_absolute_difference_as_percent_of_the_mean_size": 10.6, "mean_absolute_difference_in_changes_between_members_as_percent_of_their_mean_size": 29.9}, "ωB97M-V against r²SCAN+rVV10": {"on_each_member's_sign": {"agree": 2, "disagree": 0}, "on_each_pair's_order": {"agree": 1, "disagree": 0}, "mean_difference": -0.115, "mean_absolute_difference_as_percent_of_the_mean_size": 8.4, "mean_absolute_difference_in_changes_between_members_as_percent_of_their_mean_size": 3.1}}}, {"quantity": "the energy of the fastest reaction's top on the full layer, from the reactants, in eV", "methods_and_checks": ["Plane-wave PAW DFT on slabs in the DFT code. Learned potentials proposed the structures, r²SCAN+rVV10 converged them, and any other method is a single point on those. Energies have no zero-point terms. Each member has the fastest of its searched reactions, by transition-state theory at 250 °C and 10 Pa, so the sort can change along the series. A product can fall back until its by-product leaves, or until a further step uses it up, which is assumed to take a second. An H atom that splits off an arriving molecule on a metal is assumed not to return. The layer is one packing in a small periodic cell, on an ideal slab, and a missing molecule repeats in every cell. A real layer has a range of gaps, and boundaries and dirt, and can spread aside to make room. A co-reactant can also change it, as by hydrolysing a silane's remaining ligands. So these numbers don't say whether a real film grows. No barrier in a layer has been checked against a measurement. Forty cases on layers were searched again, from another seed and with twice the effort. In r²SCAN+rVV10, 76 bound states moved by 0.06 eV on average (5% of the binding), and three were lower by 0.2 to 0.9 eV. 126 reactions' tops moved by 0.15 eV (13% of their mean distance from the gas's level): 12 were lower by 0.2 to 1.3 eV, and 14 higher by 0.2 to 1.0. So the fastest rate at 250 °C moved over a hundredfold on 17 of 75 faces. Both searches share their potentials and their rules for sites, and can miss the same path. These are calculated steps on ideal slabs, and no forecast of whether or where a film grows, even where the methods agree. A rule that we built on such steps called 22 of 50 published cases of selective deposition rightly (44%), where always saying “no selectivity” gets 25."], "members": [{"member": "amorphous SiO₂ with 4.1 OH per nm²", "note": "O–H* + HfCl₄ → O–HfCl₃* + HCl. Its top is a constrained structure, and no saddle. Its products apart lie higher still.", "r²SCAN+rVV10": -0.8, "rev-vdW-DF2": -0.49, "optB88-vdW": -0.75, "HSE06-D3(BJ)": -0.82, "ωB97M-V": -0.89}, {"member": "amorphous Si₃N₄ with 4.3 NH₂ and 4.3 NH per nm²", "note": "N–H* + HfCl₄ → N–HfCl₃* + HCl. Somewhere on its path other bonds changed too, or an inhibitor was pushed up.", "r²SCAN+rVV10": -0.39, "rev-vdW-DF2": -0.27, "optB88-vdW": -0.47, "HSE06-D3(BJ)": -0.7, "ωB97M-V": -0.53}, {"member": "bare W(110)", "note": "HfCl₄ → HfCl₃* + Cl*. Its top is a constrained structure, and no saddle. Somewhere on its path inhibitors have moved across the face, with no barrier calculated for that.", "r²SCAN+rVV10": -0.14, "rev-vdW-DF2": 0.18, "optB88-vdW": 0.08}], "agreement": {"margin": 0.1, "all methods": {"on_each_member's_sign": {"agree": 2, "disagree": 1}, "on_each_pair's_order": {"agree": 3, "disagree": 0}}, "rev-vdW-DF2 against r²SCAN+rVV10": {"on_each_member's_sign": {"agree": 2, "disagree": 1}, "on_each_pair's_order": {"agree": 3, "disagree": 0}, "mean_difference": 0.25, "mean_absolute_difference_as_percent_of_the_mean_size": 56.4, "mean_absolute_difference_in_changes_between_members_as_percent_of_their_mean_size": 30.3}, "optB88-vdW against r²SCAN+rVV10": {"on_each_member's_sign": {"agree": 2, "disagree": 0, "too_close_to_tell": 1}, "on_each_pair's_order": {"agree": 3, "disagree": 0}, "mean_difference": 0.0633, "mean_absolute_difference_as_percent_of_the_mean_size": 26.3, "mean_absolute_difference_in_changes_between_members_as_percent_of_their_mean_size": 45.5}, "HSE06-D3(BJ) against r²SCAN+rVV10": {"on_each_member's_sign": {"agree": 2, "disagree": 0}, "on_each_pair's_order": {"agree": 1, "disagree": 0}, "mean_difference": -0.165, "mean_absolute_difference_as_percent_of_the_mean_size": 27.7, "mean_absolute_difference_in_changes_between_members_as_percent_of_their_mean_size": 70.7}, "ωB97M-V against r²SCAN+rVV10": {"on_each_member's_sign": {"agree": 2, "disagree": 0}, "on_each_pair's_order": {"agree": 1, "disagree": 0}, "mean_difference": -0.115, "mean_absolute_difference_as_percent_of_the_mean_size": 19.3, "mean_absolute_difference_in_changes_between_members_as_percent_of_their_mean_size": 12.2}}}, {"quantity": "the whole precursor's adsorption energy on the layer with one molecule missing, in eV", "methods_and_checks": ["Plane-wave PAW DFT on slabs in the DFT code. Learned potentials proposed the structures, r²SCAN+rVV10 converged them, and any other method is a single point on those. Energies have no zero-point terms. Each member has the fastest of its searched reactions, by transition-state theory at 250 °C and 10 Pa, so the sort can change along the series. A product can fall back until its by-product leaves, or until a further step uses it up, which is assumed to take a second. An H atom that splits off an arriving molecule on a metal is assumed not to return. The layer is one packing in a small periodic cell, on an ideal slab, and a missing molecule repeats in every cell. A real layer has a range of gaps, and boundaries and dirt, and can spread aside to make room. A co-reactant can also change it, as by hydrolysing a silane's remaining ligands. So these numbers don't say whether a real film grows. No barrier in a layer has been checked against a measurement. Forty cases on layers were searched again, from another seed and with twice the effort. In r²SCAN+rVV10, 76 bound states moved by 0.06 eV on average (5% of the binding), and three were lower by 0.2 to 0.9 eV. 126 reactions' tops moved by 0.15 eV (13% of their mean distance from the gas's level): 12 were lower by 0.2 to 1.3 eV, and 14 higher by 0.2 to 1.0. So the fastest rate at 250 °C moved over a hundredfold on 17 of 75 faces. Both searches share their potentials and their rules for sites, and can miss the same path. These are calculated steps on ideal slabs, and no forecast of whether or where a film grows, even where the methods agree. A rule that we built on such steps called 22 of 50 published cases of selective deposition rightly (44%), where always saying “no selectivity” gets 25."], "members": [{"member": "amorphous SiO₂ with 4.1 OH per nm²", "r²SCAN+rVV10": -1.82, "rev-vdW-DF2": -1.48, "optB88-vdW": -1.74, "HSE06-D3(BJ)": -1.83, "ωB97M-V": -1.95}, {"member": "amorphous Si₃N₄ with 4.3 NH₂ and 4.3 NH per nm²", "r²SCAN+rVV10": -2.36, "rev-vdW-DF2": -2.1, "optB88-vdW": -2.35, "HSE06-D3(BJ)": -2.65, "ωB97M-V": -2.6}, {"member": "bare W(110)", "r²SCAN+rVV10": -3.29, "rev-vdW-DF2": -2.94, "optB88-vdW": -2.98}], "agreement": {"margin": 0.1, "all methods": {"on_each_member's_sign": {"agree": 3, "disagree": 0}, "on_each_pair's_order": {"agree": 3, "disagree": 0}}, "rev-vdW-DF2 against r²SCAN+rVV10": {"on_each_member's_sign": {"agree": 3, "disagree": 0}, "on_each_pair's_order": {"agree": 3, "disagree": 0}, "mean_difference": 0.317, "mean_absolute_difference_as_percent_of_the_mean_size": 12.7, "mean_absolute_difference_in_changes_between_members_as_percent_of_their_mean_size": 6.1}, "optB88-vdW against r²SCAN+rVV10": {"on_each_member's_sign": {"agree": 3, "disagree": 0}, "on_each_pair's_order": {"agree": 3, "disagree": 0}, "mean_difference": 0.133, "mean_absolute_difference_as_percent_of_the_mean_size": 5.4, "mean_absolute_difference_in_changes_between_members_as_percent_of_their_mean_size": 20.4}, "HSE06-D3(BJ) against r²SCAN+rVV10": {"on_each_member's_sign": {"agree": 2, "disagree": 0}, "on_each_pair's_order": {"agree": 1, "disagree": 0}, "mean_difference": -0.15, "mean_absolute_difference_as_percent_of_the_mean_size": 7.2, "mean_absolute_difference_in_changes_between_members_as_percent_of_their_mean_size": 51.9}, "ωB97M-V against r²SCAN+rVV10": {"on_each_member's_sign": {"agree": 2, "disagree": 0}, "on_each_pair's_order": {"agree": 1, "disagree": 0}, "mean_difference": -0.185, "mean_absolute_difference_as_percent_of_the_mean_size": 8.9, "mean_absolute_difference_in_changes_between_members_as_percent_of_their_mean_size": 20.4}}}, {"quantity": "the energy of the fastest reaction's top on the layer with one molecule missing, from the reactants, in eV", "methods_and_checks": ["Plane-wave PAW DFT on slabs in the DFT code. Learned potentials proposed the structures, r²SCAN+rVV10 converged them, and any other method is a single point on those. Energies have no zero-point terms. Each member has the fastest of its searched reactions, by transition-state theory at 250 °C and 10 Pa, so the sort can change along the series. A product can fall back until its by-product leaves, or until a further step uses it up, which is assumed to take a second. An H atom that splits off an arriving molecule on a metal is assumed not to return. The layer is one packing in a small periodic cell, on an ideal slab, and a missing molecule repeats in every cell. A real layer has a range of gaps, and boundaries and dirt, and can spread aside to make room. A co-reactant can also change it, as by hydrolysing a silane's remaining ligands. So these numbers don't say whether a real film grows. No barrier in a layer has been checked against a measurement. Forty cases on layers were searched again, from another seed and with twice the effort. In r²SCAN+rVV10, 76 bound states moved by 0.06 eV on average (5% of the binding), and three were lower by 0.2 to 0.9 eV. 126 reactions' tops moved by 0.15 eV (13% of their mean distance from the gas's level): 12 were lower by 0.2 to 1.3 eV, and 14 higher by 0.2 to 1.0. So the fastest rate at 250 °C moved over a hundredfold on 17 of 75 faces. Both searches share their potentials and their rules for sites, and can miss the same path. These are calculated steps on ideal slabs, and no forecast of whether or where a film grows, even where the methods agree. A rule that we built on such steps called 22 of 50 published cases of selective deposition rightly (44%), where always saying “no selectivity” gets 25."], "members": [{"member": "amorphous SiO₂ with 4.1 OH per nm²", "note": "O–H* + HfCl₄ → O–HfCl₃* + HCl.", "r²SCAN+rVV10": -0.99, "rev-vdW-DF2": -0.71, "optB88-vdW": -0.98, "HSE06-D3(BJ)": -0.98, "ωB97M-V": -1.07}, {"member": "amorphous Si₃N₄ with 4.3 NH₂ and 4.3 NH per nm²", "note": "N–H* + HfCl₄ → N–HfCl₃* + HCl.", "r²SCAN+rVV10": -1.61, "rev-vdW-DF2": -1.43, "optB88-vdW": -1.71, "HSE06-D3(BJ)": -1.93, "ωB97M-V": -1.85}, {"member": "bare W(110)", "note": "HfCl₄ → HfCl₃* + Cl*.", "r²SCAN+rVV10": -3.12, "rev-vdW-DF2": -2.76, "optB88-vdW": -2.79}], "agreement": {"margin": 0.1, "all methods": {"on_each_member's_sign": {"agree": 3, "disagree": 0}, "on_each_pair's_order": {"agree": 3, "disagree": 0}}, "rev-vdW-DF2 against r²SCAN+rVV10": {"on_each_member's_sign": {"agree": 3, "disagree": 0}, "on_each_pair's_order": {"agree": 3, "disagree": 0}, "mean_difference": 0.273, "mean_absolute_difference_as_percent_of_the_mean_size": 14.3, "mean_absolute_difference_in_changes_between_members_as_percent_of_their_mean_size": 8.5}, "optB88-vdW against r²SCAN+rVV10": {"on_each_member's_sign": {"agree": 3, "disagree": 0}, "on_each_pair's_order": {"agree": 3, "disagree": 0}, "mean_difference": 0.08, "mean_absolute_difference_as_percent_of_the_mean_size": 7.7, "mean_absolute_difference_in_changes_between_members_as_percent_of_their_mean_size": 20.2}, "HSE06-D3(BJ) against r²SCAN+rVV10": {"on_each_member's_sign": {"agree": 2, "disagree": 0}, "on_each_pair's_order": {"agree": 1, "disagree": 0}, "mean_difference": -0.155, "mean_absolute_difference_as_percent_of_the_mean_size": 12.7, "mean_absolute_difference_in_changes_between_members_as_percent_of_their_mean_size": 53.2}, "ωB97M-V against r²SCAN+rVV10": {"on_each_member's_sign": {"agree": 2, "disagree": 0}, "on_each_pair's_order": {"agree": 1, "disagree": 0}, "mean_difference": -0.16, "mean_absolute_difference_as_percent_of_the_mean_size": 12.3, "mean_absolute_difference_in_changes_between_members_as_percent_of_their_mean_size": 25.8}}}]}